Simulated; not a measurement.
{"series": "Reactions with HCl in the gas: addition, by its H–Cl, at a precursor's O", "what_changes": "the precursor, which may be a fragment of one or the product of its earlier exchanges, and may never have been made", "about": "These values are gathered from the members' own records, and the series may have further members that aren't given here. A pair of members is compared in the methods that have both. The methods disagree on it if two put it in opposite orders, each by more than any stated margin, and it's otherwise too close to tell if one is within that margin. Signs are counted likewise. A percentage is null where the mean size is within the margin. Agreement between methods doesn't show that they're right.", "quantities": [{"quantity": "the reaction's enthalpy at 298 K, in kJ/mol", "methods_and_checks": ["Single points in def2-TZVPD in PySCF, on ωB97X-D3(BJ) structures (or in a few cases ωB97X-V's) that the learned potential OrbMol-v2 proposed, with harmonic thermal terms. Each is one reaction of free molecules in the gas, which was listed by rule, and the pair may react faster in another way. Against measurements on small molecules, ωB97M-V missed three of our five marks. Its reaction enthalpies are off by 7 kJ/mol on average (8%) in 27 cases with no transition metal, which passed, and by 20 (24%) in 14 with one, which missed. Its 16 rates of abstraction are off threefold on average, which passed. Its 12 other rates are off twentyfold, and their changes between like cases by 106%, which missed. The worst are its only two of transition metals: Ti(NMe2)4 with NH3 is ten million times too slow, for no known reason, and Fe(CO)4 with H2, which changes spin, 20,000 times too fast. Its 20 activation energies are off by 7 kJ/mol (42%), which missed. In that order CCSD(T), which lacks that Ti case, is off by 6%, 16%, elevenfold, eightfold and 21%. Four more cases have no calculated rate. Nearly all the rates are of silanes and germanes, and none is of Mo, W, Ru, Rh or Ir, nor of an exchange between centres, a silylation, an addition to an oxo or a transfer of O."], "members": [{"member": "CrO2Cl2 + HCl → CrO(OH)Cl3", "note": "Its own record has doubts.", "ωB97M-V": 93.0, "PW6B95-D3(BJ)": 80.5, "PBE0-D3(BJ)": 79.2, "r²SCAN-D4": 68.9}, {"member": "MoO2(acac)2 + HCl → MoO(acac)2(OH)Cl (acac is acetylacetonate, C5H7O2)", "note": "Its own record has doubts.", "ωB97M-V": 13.6, "PW6B95-D3(BJ)": 6.5, "PBE0-D3(BJ)": -1.4, "r²SCAN-D4": -4.3}, {"member": "MoO2Br2 + HCl → MoO(OH)Br2Cl", "note": "Its own record has doubts.", "ωB97M-V": 11.5, "PW6B95-D3(BJ)": 4.7, "PBE0-D3(BJ)": 1.8, "r²SCAN-D4": 0.2}, {"member": "MoO2Cl2 + HCl → MoO(OH)Cl3", "note": "Its own record has doubts.", "ωB97M-V": 11.7, "PW6B95-D3(BJ)": 5.1, "PBE0-D3(BJ)": 1.6, "r²SCAN-D4": -2.9}, {"member": "MoO2F2 + HCl → MoO(OH)ClF2", "note": "Its own record has doubts.", "ωB97M-V": -21.8, "PW6B95-D3(BJ)": -25.4, "PBE0-D3(BJ)": -29.0, "r²SCAN-D4": -38.2}, {"member": "MoO2I2 + HCl → MoO(OH)ClI2", "note": "Its own record has doubts.", "ωB97M-V": 5.0, "PW6B95-D3(BJ)": -1.9, "PBE0-D3(BJ)": -3.8, "r²SCAN-D4": -0.6}, {"member": "MoOCl3 + HCl → Mo(OH)Cl4", "note": "Its own record has doubts.", "ωB97M-V": 12.6, "PW6B95-D3(BJ)": 1.1, "PBE0-D3(BJ)": -2.3, "r²SCAN-D4": -8.5}, {"member": "MoOCl4 + HCl → Mo(OH)Cl5", "note": "Its own record has doubts.", "ωB97M-V": 93.1, "PW6B95-D3(BJ)": 70.2, "PBE0-D3(BJ)": 69.5, "r²SCAN-D4": 57.0}, {"member": "MoOF4 + HCl → Mo(OH)ClF4", "note": "Its own record has doubts.", "ωB97M-V": 67.8, "PW6B95-D3(BJ)": 55.9, "PBE0-D3(BJ)": 52.8, "r²SCAN-D4": 34.8}, {"member": "OsO4 + HCl → OsO3(OH)Cl", "note": "Its own record has doubts.", "ωB97M-V": 60.6, "PW6B95-D3(BJ)": 56.8, "PBE0-D3(BJ)": 53.3, "r²SCAN-D4": 48.6}, {"member": "RuOF4 + HCl → Ru(OH)ClF4 (Ru(OH)ClF4 as a triplet)", "note": "Its own record has doubts.", "ωB97M-V": 47.3, "PW6B95-D3(BJ)": 35.3, "PBE0-D3(BJ)": 26.3, "r²SCAN-D4": 18.6}, {"member": "VOCl3 + HCl → V(OH)Cl4", "note": "Its own record has doubts.", "ωB97M-V": 101.1, "PW6B95-D3(BJ)": 80.5, "PBE0-D3(BJ)": 80.0, "r²SCAN-D4": 66.2}, {"member": "WO2Cl2 + HCl → WO(OH)Cl3", "note": "Its own record has doubts.", "ωB97M-V": -34.7, "PW6B95-D3(BJ)": -37.5, "PBE0-D3(BJ)": -41.0, "r²SCAN-D4": -41.6}, {"member": "WOCl4 + HCl → W(OH)Cl5", "note": "Its own record has doubts.", "ωB97M-V": 41.5, "PW6B95-D3(BJ)": 26.0, "PBE0-D3(BJ)": 24.4, "r²SCAN-D4": 17.2}, {"member": "WOF4 + HCl → W(OH)ClF4", "note": "Its own record has doubts.", "ωB97M-V": 0.2, "PW6B95-D3(BJ)": -5.8, "PBE0-D3(BJ)": -7.7, "r²SCAN-D4": -17.2}], "agreement": {"margin": 4.0, "all methods": {"on_each_member's_sign": {"agree": 9, "disagree": 2, "too_close_to_tell": 4}, "on_each_pair's_order": {"agree": 89, "disagree": 2, "too_close_to_tell": 14}}, "PW6B95-D3(BJ) against ωB97M-V": {"on_each_member's_sign": {"agree": 12, "disagree": 0, "too_close_to_tell": 3}, "on_each_pair's_order": {"agree": 94, "disagree": 0, "too_close_to_tell": 11}, "mean_difference": -10.0, "mean_absolute_difference_as_percent_of_the_mean_size": 24.5, "mean_absolute_difference_in_changes_between_members_as_percent_of_their_mean_size": 13.8}, "PBE0-D3(BJ) against ωB97M-V": {"on_each_member's_sign": {"agree": 9, "disagree": 0, "too_close_to_tell": 6}, "on_each_pair's_order": {"agree": 92, "disagree": 0, "too_close_to_tell": 13}, "mean_difference": -13.3, "mean_absolute_difference_as_percent_of_the_mean_size": 32.3, "mean_absolute_difference_in_changes_between_members_as_percent_of_their_mean_size": 13.2}, "r²SCAN-D4 against ωB97M-V": {"on_each_member's_sign": {"agree": 9, "disagree": 2, "too_close_to_tell": 4}, "on_each_pair's_order": {"agree": 90, "disagree": 2, "too_close_to_tell": 13}, "mean_difference": -20.3, "mean_absolute_difference_as_percent_of_the_mean_size": 49.4, "mean_absolute_difference_in_changes_between_members_as_percent_of_their_mean_size": 23.2}}}, {"quantity": "the enthalpy of the fastest path's highest saddle over the free reactants at 298 K, in kJ/mol", "methods_and_checks": ["Single points in def2-TZVPD in PySCF, on ωB97X-D3(BJ) structures (or in a few cases ωB97X-V's) that the learned potential OrbMol-v2 proposed, with harmonic thermal terms. Each is one reaction of free molecules in the gas, which was listed by rule, and the pair may react faster in another way. Against measurements on small molecules, ωB97M-V missed three of our five marks. Its reaction enthalpies are off by 7 kJ/mol on average (8%) in 27 cases with no transition metal, which passed, and by 20 (24%) in 14 with one, which missed. Its 16 rates of abstraction are off threefold on average, which passed. Its 12 other rates are off twentyfold, and their changes between like cases by 106%, which missed. The worst are its only two of transition metals: Ti(NMe2)4 with NH3 is ten million times too slow, for no known reason, and Fe(CO)4 with H2, which changes spin, 20,000 times too fast. Its 20 activation energies are off by 7 kJ/mol (42%), which missed. In that order CCSD(T), which lacks that Ti case, is off by 6%, 16%, elevenfold, eightfold and 21%. Four more cases have no calculated rate. Nearly all the rates are of silanes and germanes, and none is of Mo, W, Ru, Rh or Ir, nor of an exchange between centres, a silylation, an addition to an oxo or a transfer of O."], "members": [{"member": "MoO2(acac)2 + HCl → MoO(acac)2(OH)Cl (acac is acetylacetonate, C5H7O2)", "note": "Its own record has doubts.", "ωB97M-V": 70.3, "PW6B95-D3(BJ)": 65.7, "PBE0-D3(BJ)": 62.9, "r²SCAN-D4": 48.2}, {"member": "MoO2Br2 + HCl → MoO(OH)Br2Cl", "note": "Its own record has doubts.", "ωB97M-V": 64.2, "PW6B95-D3(BJ)": 57.9, "PBE0-D3(BJ)": 49.9, "r²SCAN-D4": 44.1}, {"member": "MoO2Cl2 + HCl → MoO(OH)Cl3", "note": "Its own record has doubts.", "ωB97M-V": 64.3, "PW6B95-D3(BJ)": 60.0, "PBE0-D3(BJ)": 51.2, "r²SCAN-D4": 44.5}, {"member": "MoO2F2 + HCl → MoO(OH)ClF2", "note": "Its own record has doubts.", "ωB97M-V": 53.3, "PW6B95-D3(BJ)": 53.3, "PBE0-D3(BJ)": 42.8, "r²SCAN-D4": 32.6}, {"member": "MoO2I2 + HCl → MoO(OH)ClI2", "note": "Its own record has doubts.", "ωB97M-V": 59.7, "PW6B95-D3(BJ)": 51.0, "PBE0-D3(BJ)": 44.1, "r²SCAN-D4": 39.7}, {"member": "MoOCl3 + HCl → Mo(OH)Cl4", "note": "Its own record has doubts.", "ωB97M-V": 54.9, "PW6B95-D3(BJ)": 46.9, "PBE0-D3(BJ)": 37.5, "r²SCAN-D4": 29.4}, {"member": "MoOCl4 + HCl → Mo(OH)Cl5", "note": "Its own record has doubts.", "ωB97M-V": 119.2, "PW6B95-D3(BJ)": 102.0, "PBE0-D3(BJ)": 95.2, "r²SCAN-D4": 82.1}, {"member": "MoOF4 + HCl → Mo(OH)ClF4", "note": "Its own record has doubts.", "ωB97M-V": 114.6, "PW6B95-D3(BJ)": 106.1, "PBE0-D3(BJ)": 96.8, "r²SCAN-D4": 79.8}, {"member": "OsO4 + HCl → OsO3(OH)Cl", "note": "Its own record has doubts.", "ωB97M-V": 91.4, "PW6B95-D3(BJ)": 87.5, "PBE0-D3(BJ)": 78.2, "r²SCAN-D4": 68.4}, {"member": "RuOF4 + HCl → Ru(OH)ClF4 (Ru(OH)ClF4 as a triplet)", "note": "Its own record has doubts.", "ωB97M-V": 122.7, "PW6B95-D3(BJ)": 114.6, "PBE0-D3(BJ)": 95.4, "r²SCAN-D4": 75.1}, {"member": "VOCl3 + HCl → V(OH)Cl4", "note": "Its own record has doubts.", "ωB97M-V": 121.2, "PW6B95-D3(BJ)": 103.8, "PBE0-D3(BJ)": 97.1, "r²SCAN-D4": 82.3}, {"member": "WO2Cl2 + HCl → WO(OH)Cl3", "note": "Its own record has doubts.", "ωB97M-V": 37.5, "PW6B95-D3(BJ)": 35.6, "PBE0-D3(BJ)": 26.3, "r²SCAN-D4": 21.6}, {"member": "WOCl4 + HCl → W(OH)Cl5", "note": "Its own record has doubts.", "ωB97M-V": 94.7, "PW6B95-D3(BJ)": 83.0, "PBE0-D3(BJ)": 75.5, "r²SCAN-D4": 66.3}, {"member": "WOF4 + HCl → W(OH)ClF4", "note": "Its own record has doubts.", "ωB97M-V": 82.8, "PW6B95-D3(BJ)": 78.3, "PBE0-D3(BJ)": 69.7, "r²SCAN-D4": 58.3}], "agreement": {"margin": 4.0, "all methods": {"on_each_member's_sign": {"agree": 14, "disagree": 0}, "on_each_pair's_order": {"agree": 80, "disagree": 4, "too_close_to_tell": 7}}, "PW6B95-D3(BJ) against ωB97M-V": {"on_each_member's_sign": {"agree": 14, "disagree": 0}, "on_each_pair's_order": {"agree": 82, "disagree": 1, "too_close_to_tell": 8}, "mean_difference": -7.51, "mean_absolute_difference_as_percent_of_the_mean_size": 9.1, "mean_absolute_difference_in_changes_between_members_as_percent_of_their_mean_size": 17.2}, "PBE0-D3(BJ) against ωB97M-V": {"on_each_member's_sign": {"agree": 14, "disagree": 0}, "on_each_pair's_order": {"agree": 81, "disagree": 0, "too_close_to_tell": 10}, "mean_difference": -16.3, "mean_absolute_difference_as_percent_of_the_mean_size": 19.8, "mean_absolute_difference_in_changes_between_members_as_percent_of_their_mean_size": 19.7}, "r²SCAN-D4 against ωB97M-V": {"on_each_member's_sign": {"agree": 14, "disagree": 0}, "on_each_pair's_order": {"agree": 81, "disagree": 1, "too_close_to_tell": 9}, "mean_difference": -27.0, "mean_absolute_difference_as_percent_of_the_mean_size": 32.9, "mean_absolute_difference_in_changes_between_members_as_percent_of_their_mean_size": 30.3}}}]}